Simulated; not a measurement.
{"formula": "HfP2Se6", "space_group": "Fdd2", "property": "band gap", "method": {"name": "HSE06, without phonons or spin–orbit coupling, but for the values that name the coupling", "program": "dft", "known_error": "In our tests on 150 semiconductors to which it gave 1 to 4 eV, HSE06 missed the measured gap by 0.3 eV on average, and was up to about 1 eV too narrow in ionic ones."}, "notes": ["HSE06's band edges were sought on its k-mesh, at points where the ground state's bands lie at or near their edges, and where its own levels pointed to a narrower gap. So a place that symmetry doesn't fix is usually taken from those bands, and is only rough.", "The change that spin–orbit coupling makes to the gap is from HSE06 made self-consistent with it.", "Coordinates of k are in the reciprocal axes of the conventional cell."], "values": {"band_gap_eV": 2.57, "gap_type": "indirect", "valence_top_at": "near k = (0.44, 0.17, 0)", "conduction_bottom_at": "Γ", "least_direct_gap_eV": 2.65, "least_direct_gap_at": "near k = (0.49, 0, 0)", "band_gap_with_spin_orbit_eV": 2.55, "least_direct_gap_with_spin_orbit_eV": 2.61}, "structure": {"cell": {"a": 7.989, "b": 11.564, "c": 22.62}, "sites": [["Hf", "8a", 0, 0, 0], ["P", "16b", 0.1089, 0.0601, 0.1619], ["Se", "16b", 0.0023, 0.2337, 0.1708], ["Se", "16b", 0.0117, 0.23, 0.989], ["Se", "16b", 0.0061, 0.2707, 0.3298]], "relaxed_in": "r²SCAN+rVV10", "starting_structure": "a guess, made by putting other elements into another crystal's structure, and relaxing or resizing it with learned potentials"}, "ground_state": {"method": "r²SCAN+rVV10", "program": "dft", "energy_above_hull_meV_per_atom": 0, "band_gap_eV": 2.01, "band_gap_with_spin_orbit_eV": 2.0, "magnetic_order": "none"}, "run_times": {"this_property": ["HSE06 single point with band energies, 2 runs (18 atoms): 30 s (9 k-points, bands at 2 k-points) and 79 s (25 k-points, bands at 7 k-points) on 16 vCPUs (AMD EPYC).", "HSE06+SOC single point with band energies (18 atoms, 9 k-points, bands at 2 k-points): 2.9 min on 32 vCPUs (AMD EPYC).", "Together these used 2.0 vCPU-hours."]}}